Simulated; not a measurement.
{"material": "amorphous Al₄₈Si₄₅Y₇ oxide", "family": "silicate, aluminate and oxynitride glasses", "design": {"Al": 48, "Mg": 0, "Sr": 0, "La": 0, "Y": 7, "Sc": 0, "Ta": 0, "Ti": 0, "nitrogen": 0}, "nominal_atomic_percent": {"Al": 17.61, "Si": 16.51, "Y": 2.57, "O": 63.3}, "method": "One small cell of this glass, which a learned potential quenched from the melt. r²SCAN in the DFT code relaxed the atoms without spin, in a cell whose volume the potential had set, and HSE06 was run on the result. A gap lies between a cell's highest filled and lowest empty levels at Γ, so tail and defect states count. The formation energy is from the elements' crystals and O₂ and N₂ molecules, with no correction. The quench is many orders of magnitude faster than any real melt's, and the glass has no hydrogen or pores, so a deposited film may be denser or lighter. This composition may crystallise or unmix when it is really melted.", "check_against_measurements": "None of these values has been checked against measurements.", "atoms_in_the_cell": {"Al": 14, "O": 50, "Si": 13, "Y": 2}, "shows_crystalline_order": false, "formation_energy_ev_per_atom": -3.061, "r2scan_gap_ev": 4.466, "hse06_gap_ev": 5.58, "relaxation": {"converged": true, "steps": 7, "energy_change_ev": -0.126, "largest_force_left_ev_per_angstrom": 0.041}, "structure_from_the_learned_potential": {"cubic_cell_side_angstrom": 10.202, "positions_angstrom": {"Al": [[9.944, 4.833, 2.579], [7.024, 6.677, 8.09], [10.018, 0.459, 2.861], [6.194, 1.876, 6.328], [6.666, 4.408, 5.722], [2.674, 1.182, 1.732], [3.513, 3.926, 6.39], [3.947, 8.171, 7.84], [2.86, 4.819, 3.799], [1.97, 1.858, 4.686], [8.746, 9.55, 4.929], [9.99, 8.301, 7.384], [3.531, 0.811, 7.051], [0.904, 2.471, 7.527]], "O": [[5.748, 7.98, 8.021], [8.985, 0.513, 1.519], [7.01, 5.524, 6.902], [6.099, 3.447, 9.526], [0.809, 7.38, 6.355], [4.888, 8.972, 4.074], [2.663, 2.389, 7.086], [9.718, 6.363, 3.351], [3.935, 0.768, 2.794], [3.404, 7.947, 6.211], [2.949, 3.283, 4.663], [1.577, 4.6, 2.55], [6.144, 7.123, 2.622], [6.459, 4.709, 1.642], [9.434, 3.513, 3.574], [3.167, 0.59, 5.27], [9.016, 9.588, 6.628], [0.588, 8.71, 8.937], [2.667, 5.522, 5.434], [4.739, 5.557, 10.066], [3.202, 2.804, 1.294], [10.061, 9.084, 3.778], [5.237, 0.635, 7.267], [0.39, 2.377, 5.709], [8.976, 1.018, 4.264], [1.88, 7.433, 3.967], [6.635, 9.631, 2.185], [3.4, 4.797, 7.881], [7.775, 2.951, 5.611], [6.489, 5.031, 4.181], [8.586, 7.516, 8.088], [0.756, 2.967, 0.716], [2.219, 5.078, 0.051], [7.285, 5.92, 9.671], [7.416, 8.602, 4.494], [2.979, 9.772, 8.203], [1.351, 1.281, 3.089], [9.611, 5.026, 0.769], [3.104, 7.197, 8.967], [0.188, 3.785, 8.445], [4.197, 5.35, 2.915], [5.254, 3.42, 6.262], [6.798, 0.906, 10.159], [0.531, 7.924, 1.576], [7.896, 8.879, 10.178], [8.532, 2.811, 10.003], [7.364, 1.761, 7.812], [2.06, 0.179, 0.444], [0.81, 0.99, 8.389], [5.787, 1.143, 4.766]], "Si": [[0.471, 7.65, 3.145], [2.199, 7.119, 5.57], [9.139, 2.57, 4.818], [2.068, 3.885, 1.1], [9.852, 3.701, 9.97], [6.174, 4.9, 0.08], [6.286, 8.539, 3.364], [7.607, 10.094, 1.005], [7.181, 2.289, 9.339], [3.366, 5.646, 9.22], [5.779, 5.549, 2.875], [1.586, 10.009, 9.164], [4.517, 0.349, 4.203]], "Y": [[7.168, 9.678, 8.127], [9.379, 7.252, 0.047]]}}, "structure_relaxed_by_dft": {"cubic_cell_side_angstrom": 10.202, "positions_angstrom": {"Al": [[9.963, 4.827, 2.577], [6.99, 6.675, 8.089], [10.031, 0.452, 2.86], [6.165, 1.876, 6.341], [6.673, 4.419, 5.714], [2.699, 1.156, 1.737], [3.515, 3.92, 6.374], [3.921, 8.148, 7.838], [2.864, 4.838, 3.785], [1.988, 1.865, 4.695], [8.733, 9.542, 4.933], [9.95, 8.32, 7.37], [3.508, 0.802, 7.049], [0.889, 2.478, 7.523]], "O": [[5.719, 7.993, 8.037], [9.021, 0.532, 1.502], [6.979, 5.49, 6.94], [6.108, 3.48, 9.515], [0.785, 7.442, 6.321], [4.898, 8.933, 4.074], [2.636, 2.383, 7.051], [9.727, 6.351, 3.35], [3.974, 0.725, 2.78], [3.4, 7.915, 6.206], [2.967, 3.289, 4.638], [1.593, 4.593, 2.527], [6.208, 7.134, 2.597], [6.449, 4.715, 1.639], [9.444, 3.5, 3.563], [3.177, 0.577, 5.264], [8.994, 9.627, 6.634], [0.543, 8.722, 8.936], [2.604, 5.527, 5.419], [4.765, 5.615, 10.032], [3.229, 2.782, 1.332], [10.038, 9.075, 3.774], [5.206, 0.644, 7.293], [0.381, 2.36, 5.702], [8.954, 1.011, 4.241], [1.876, 7.454, 3.94], [6.691, 9.681, 2.275], [3.463, 4.783, 7.864], [7.778, 2.941, 5.615], [6.589, 5.066, 4.169], [8.53, 7.571, 8.091], [0.791, 2.935, 0.687], [2.264, 5.009, 0.019], [7.301, 5.947, 9.685], [7.418, 8.557, 4.541], [2.94, 9.755, 8.188], [1.372, 1.261, 3.102], [9.642, 5.018, 0.765], [3.043, 7.164, 8.933], [0.186, 3.794, 8.441], [4.237, 5.394, 2.974], [5.254, 3.421, 6.22], [6.814, 0.93, 10.185], [0.488, 7.96, 1.565], [7.86, 8.892, 0.026], [8.542, 2.819, 10.004], [7.33, 1.761, 7.831], [2.052, 0.169, 0.446], [0.791, 1.007, 8.402], [5.798, 1.098, 4.794]], "Si": [[0.463, 7.647, 3.127], [2.174, 7.135, 5.546], [9.124, 2.556, 4.801], [2.093, 3.846, 1.099], [9.878, 3.686, 9.975], [6.179, 4.926, 0.074], [6.307, 8.531, 3.386], [7.615, 10.123, 1.045], [7.181, 2.31, 9.349], [3.378, 5.63, 9.202], [5.826, 5.569, 2.885], [1.557, 10.006, 9.164], [4.53, 0.306, 4.199]], "Y": [[7.142, 9.667, 8.19], [9.335, 7.257, 0.045]]}}, "run_times": ["a learned potential's quench at 7 K/ps in LAMMPS, 4 melts to a run, 4 runs (398 to 403 atoms): 4,520 to 4,750 s each on 4 vCPUs (AMD EPYC).", "a learned potential's quench of 6 small cells in LAMMPS (79 atoms): 179 s on 4 vCPUs (AMD EPYC).", "r²SCAN relaxation, 6 runs (79 atoms): 18 to 70 s each on 16 vCPUs (AMD EPYC, Intel Xeon).", "r²SCAN single point, 6 runs (79 atoms): 5 to 17 s each on 16 vCPUs (AMD EPYC, Intel Xeon).", "HSE06 single point, 6 runs (79 atoms): 15 to 51 s each on 16 vCPUs (AMD EPYC, Intel Xeon)."]}